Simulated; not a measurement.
{"material": "amorphous Ge₃₅Te₆₅", "family": "chalcogenide glasses", "design": {"Ge": 35, "As": 0, "Sb": 0, "Si": 0, "Ga": 0, "chalcogens": {"Te": 100}}, "nominal_atomic_percent": {"Ge": 35, "Te": 65.0}, "method": "One small cell of this glass, which a learned potential quenched from the melt. r²SCAN-D3 in the DFT code relaxed the atoms without spin, in a cell whose volume the potential had set, and HSE06 was run on the result. A gap lies between a cell's highest filled and lowest empty levels at Γ. The gap without tail states leaves about four orbitals per hundred atoms out of each band. The formation energy is from the elements' crystals, with no correction. The quench is many orders of magnitude faster than any real melt's, and the glass has no hydrogen or pores, so a deposited film may be denser or lighter. This composition may crystallise or unmix when it is really melted. In tests r²SCAN-D3 lowered the potential's resting cells by 20 to 75 meV/atom, so the potential's structures are approximate.", "check_against_measurements": "None of these values has been checked against measurements.", "atoms_in_the_cell": {"Ge": 28, "Te": 52}, "shows_crystalline_order": false, "formation_energy_ev_per_atom": 0.05, "r2scan_gap_ev": 0.594, "r2scan_gap_without_tail_states_ev": 0.961, "hse06_gap_ev": 0.88, "hse06_gap_without_tail_states_ev": 1.272, "relaxation": {"converged": true, "steps": 14, "energy_change_ev": -2.687, "largest_force_left_ev_per_angstrom": 0.039}, "structure_from_the_learned_potential": {"cubic_cell_side_angstrom": 13.941, "positions_angstrom": {"Ge": [[11.467, 8.619, 10.477], [5.546, 3.252, 1.003], [2.545, 4.783, 6.907], [6.639, 1.829, 8.069], [0.952, 8.763, 6.022], [12.859, 5.047, 6.192], [8.093, 1.567, 12.293], [7.88, 9.308, 9.551], [4.96, 10.08, 7.212], [8.324, 12.553, 8.133], [6.198, 10.207, 3.66], [2.898, 0.801, 1.687], [3.351, 4.491, 0.997], [12.237, 8.988, 1.58], [10.188, 10.107, 5.185], [13.267, 5.87, 8.68], [9.457, 2.939, 2.084], [0.973, 6.888, 12.888], [12.422, 11.675, 8.391], [10.531, 1.948, 7.284], [10.609, 13.478, 0.354], [9.603, 6.295, 8.079], [0.325, 1.619, 7.517], [4.317, 8.436, 0.417], [8.819, 13.619, 4.012], [3.911, 13.472, 7.65], [7.758, 5.036, 6.781], [4.646, 7.891, 11.013]], "Te": [[3.914, 6.666, 8.151], [2.603, 4.874, 12.447], [11.614, 8.114, 7.78], [5.889, 5.927, 5.122], [10.937, 4.151, 8.992], [12.735, 6.299, 11.488], [8.703, 7.017, 10.521], [7.539, 8.911, 7.006], [0.454, 12.859, 13.246], [13.618, 10.251, 10.402], [4.251, 3.201, 5.73], [2.478, 11.579, 8.711], [11.886, 1.293, 12.828], [10.082, 7.51, 1.095], [7.497, 4.801, 1.697], [10.873, 6.138, 4.823], [1.261, 3.644, 8.954], [12.903, 0.244, 9.279], [6.506, 4.342, 8.963], [12.616, 10.159, 3.925], [2.499, 9.048, 12.389], [8.795, 11.057, 2.992], [10.291, 12.736, 6.239], [0.621, 11.619, 6.588], [6.239, 7.244, 13.092], [3.564, 6.773, 2.329], [1.503, 7.971, 8.682], [5.382, 1.097, 2.45], [0.241, 7.149, 1.46], [5.672, 10.326, 10.477], [7.41, 7.768, 3.609], [11.486, 4.689, 2.547], [2.446, 0.882, 5.909], [11.635, 11.058, 13.645], [2.856, 0.327, 13.05], [8.52, 2.768, 5.613], [5.278, 10.72, 1.189], [9.97, 3.282, 13.199], [8.731, 0.948, 9.637], [8.067, 13.34, 13.746], [5.853, 12.526, 6.189], [1.102, 5.863, 4.938], [12.74, 2.445, 5.496], [11.202, 0.234, 2.786], [5.779, 2.787, 12.38], [1.538, 2.985, 2.128], [1.375, 10.985, 1.159], [3.477, 9.251, 5.078], [1.844, 12.835, 3.152], [9.686, 11.124, 10.083], [4.637, 0.893, 9.666], [9.219, 9.56, 13.389]]}}, "structure_relaxed_by_dft": {"cubic_cell_side_angstrom": 13.941, "positions_angstrom": {"Ge": [[11.204, 8.895, 10.359], [5.531, 3.074, 1.007], [2.845, 4.655, 7.037], [7.022, 1.473, 8.26], [1.034, 8.46, 6.252], [12.952, 5.112, 6.313], [8.273, 1.551, 12.465], [7.739, 9.525, 9.749], [4.793, 10.428, 6.661], [7.964, 12.323, 7.856], [6.393, 10.143, 3.706], [2.574, 0.892, 1.515], [3.366, 4.375, 1.041], [12.015, 8.806, 1.557], [10.017, 10.127, 4.973], [13.204, 5.868, 8.838], [9.392, 2.902, 2.355], [0.963, 6.844, 13.1], [12.619, 11.714, 8.103], [10.523, 2.093, 7.317], [10.765, 13.303, 0.587], [9.569, 6.276, 8.059], [0.281, 1.682, 7.462], [4.47, 8.32, 0.524], [8.675, 13.663, 3.895], [4.112, 13.606, 7.706], [7.859, 5.065, 6.686], [4.812, 7.959, 11.04]], "Te": [[4.105, 6.325, 8.69], [2.487, 4.777, 12.586], [11.374, 8.154, 7.654], [5.982, 6.494, 5.586], [10.862, 4.235, 9.107], [12.697, 6.615, 11.882], [8.232, 6.996, 10.283], [7.379, 9.622, 7.126], [0.792, 12.878, 12.253], [13.52, 10.267, 10.174], [4.191, 2.809, 5.787], [2.999, 11.293, 8.578], [12.066, 1.071, 12.99], [9.895, 7.329, 0.931], [7.347, 4.67, 1.855], [11.126, 6.215, 4.783], [1.235, 3.621, 8.892], [13.084, 0.256, 9.244], [6.644, 4.113, 8.773], [12.483, 10.061, 3.797], [2.638, 8.874, 12.525], [8.701, 11.154, 2.789], [10.02, 12.734, 6.153], [1.013, 11.614, 6.574], [6.37, 7.203, 13.11], [3.688, 6.618, 2.349], [1.774, 7.904, 8.856], [5.119, 0.841, 2.281], [0.439, 7.596, 1.659], [5.569, 10.549, 10.783], [7.489, 7.677, 3.549], [11.421, 4.761, 2.445], [2.293, 0.661, 5.979], [11.553, 10.728, 13.612], [2.927, 0.59, 12.872], [8.728, 2.973, 5.425], [5.0, 10.661, 1.459], [10.183, 3.11, 13.439], [8.993, 0.945, 10.054], [8.175, 13.437, 0.148], [5.521, 12.718, 5.597], [1.344, 5.779, 5.162], [12.644, 2.537, 5.538], [11.211, 0.118, 3.008], [5.996, 2.817, 12.36], [1.465, 3.112, 2.28], [1.225, 11.28, 0.54], [3.442, 8.944, 5.05], [0.891, 13.138, 2.541], [9.62, 11.322, 9.994], [4.872, 0.941, 9.795], [9.003, 9.557, 13.306]]}}, "run_times": ["a learned potential's quench at 0.5 K/ps in LAMMPS, 4 melts to a run, 4 runs (400 atoms): 8,235 to 8,258 s each on 4 vCPUs (AMD EPYC).", "a learned potential's quench of 6 small cells in LAMMPS (80 atoms): 218 s on 4 vCPUs (AMD EPYC).", "r²SCAN-D3 relaxation, 6 runs (80 atoms): 145 to 520 s each on 16 vCPUs (AMD EPYC, Intel Xeon).", "r²SCAN-D3 single point, 6 runs (80 atoms): 10 to 17 s each on 16 vCPUs (AMD EPYC).", "HSE06 single point, 6 runs (80 atoms): 27 to 56 s each on 16 vCPUs (AMD EPYC)."]}